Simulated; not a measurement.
{"material": "P-3m1 Rb₂PtC₂(10-10) on P4₂/nmc ZrO₂(100)", "family": "junctions of semiconductors and insulators", "design": {"substrate": "ZrO2 P4_2/nmc", "film": "Rb2PtC2", "fit": 1}, "method": "One abrupt interface between two stoichiometric slabs in vacuum, at 0 K, with the film strained to the substrate. Indices are on the axes of each space group's standard setting. Each crystal was relaxed beforehand in r²SCAN+rVV10 in VASP. The learned potential PET-MAD ranked its faces and endings, and with D3 chose the arrangement, and but for magnetic metals and some other magnets set the film's thinning and inner displacements and each slab's far face, which DFT holds as they are. r²SCAN+rVV10 in our DFT code (PAW, 480 eV, dipole correction) relaxed up to 6 Å on each side of the interface, and the same atoms of each slab alone, for up to three pairs of endings. The values are those of the pair with the highest work of separation less the cost of its two cuts, which is the potential's less what the bare slabs gain in DFT. Band edges are those of the unstrained bulk crystals in HSE06, plus any spin–orbit shift from r²SCAN in VASP, lined up by the atoms' potentials in each slab's middle, and followed to the interface along any field there.", "check_against_measurements": {"summary": "The valence offsets were compared with published measurements on 103 pairs, whatever face was measured, and the conduction offsets on 40, many of them derived from measured gaps. They were 0.91 and 0.93 eV off (root mean square). Half of the valence offsets were within 0.38 eV, but 19 missed by over 1 eV, and the worst by 3.9 eV. Sorted afterwards, those with a face that is said to be made neutral by a partly filled plane, or with a warning of a field, did no better than predicting no change, and those with a gap of over 6 eV were about 1.2 eV off. The work and the dipole are unchecked. About a fifth of the library was added after this comparison: most of its magnets, ordered alloys and semimetals, every crystal of over 24 atoms, and those with Pr, Nd or a noble gas.", "properties": {"valence offset": {"bar": "missed, with a mean error in a change of 0.92 eV, against a bar of 0.35 and 1.76 for predicting no change", "least_change_taken_as_resolved": "0.95 eV"}, "conduction offset": {"bar": "missed, with a mean error in a change of 0.70 eV, against a bar of 0.35 and 1.42 for predicting no change", "least_change_taken_as_resolved": "0.95 eV"}}}, "warnings": ["Nothing tests how far the two crystals would react in time, or whether this interface could be grown. Other faces, endings or oxygen contents can give very different values."], "substrate": {"formula": "ZrO2", "space_group": "P4_2/nmc", "lattice_lengths_A": [3.596, 3.596, 5.201], "face": "(100)", "cells_in_the_ending": 1, "outer_planes_before_relaxing": "ZrO₂, ZrO₂ at 1.8 Å", "on_the_relaxed_bare_face": "each element's outermost atom lies at a depth of 0.0 Å for O and 0.3 Å for Zr", "hse06_gap_eV": 5.69, "r2scan_rvv10_gap_without_spin_orbit_coupling_eV": 4.58, "spin_orbit_coupling_included": true, "bare_ionisation_energy_eV": 7.11, "bare_electron_affinity_eV": 1.42}, "film": {"formula": "Rb2PtC2", "space_group": "P-3m1", "lattice_lengths_A": [5.352, 5.352, 5.191], "face": "(10-10)", "cells_in_the_ending": 1, "outer_planes_before_relaxing": "Rb, PtC₂ at 1.5 Å", "on_the_relaxed_bare_face": "each element's outermost atom lies at a depth of 0.0 Å for Rb, 1.4 Å for Pt and 1.4 Å for C", "note": "The lattice lengths are the unstrained crystal's, and the bare levels the strained film's.", "hse06_gap_eV": 1.49, "r2scan_rvv10_gap_without_spin_orbit_coupling_eV": 1.19, "spin_orbit_coupling_included": true, "bare_ionisation_energy_eV": 2.02, "bare_electron_affinity_eV": 0.53}, "fit": "2 cells of Rb₂PtC₂(10-10) on 3 of ZrO₂(100), with [0001] along [001], in 56.1 Å² and 149 atoms; the film is strained by +0.8% and +0.2% in the plane and −0.3% along its normal", "values": {"valence_offset_eV": 3.17, "conduction_offset_eV": -1.03, "work_of_separation_J_per_m2": 0.62, "shortest_distance_across_A": 2.69, "interface_dipole_eV": -1.92, "alignment": "straddling (type I), with the lower conduction edge in Rb₂PtC₂ and the higher valence edge in Rb₂PtC₂"}, "standard_errors": {}, "definitions": {"valence_offset_eV": "The film's valence edge less the substrate's.", "conduction_offset_eV": "The film's conduction edge less the substrate's.", "work_of_separation_J_per_m2": "The energy to part the interface into two relaxed slabs, with the film still strained.", "shortest_distance_across_A": "The shortest distance between an atom of the substrate and one of the film.", "interface_dipole_eV": "How far joining raises the film's levels against the substrate's, from where a common vacuum level puts them."}, "search": ["the learned potential PET-MAD, with D3's dispersion, relaxed 32 placings, and has a work of separation of 0.73 J/m² for this one", "ZrO₂ ends, before relaxing and in one cell of its face, in ZrO₂, ZrO₂ at 1.8 Å", "Rb₂PtC₂ ends, before relaxing and in one cell of its face, in Rb, PtC₂ at 1.5 Å"], "other_endings": [], "bonding": "shortest distance across 2.69 Å (Rb–O, the film's atom first); contacts within 1.17 times their covalent radii and 0.7 Å of both atoms' shortest: Rb–O 7.1 per nm² at 2.69–2.78 Å, Pt–Zr 1.8 per nm² at 3.04 Å", "structure": {"cell_A": [[0.0, 5.201, 0.0], [-10.788, 0.0, 0.0], [0.0, 0.0, 56.0]], "symbols": "Zr O O Zr O O Zr O O Zr O O Zr O O Zr O O Zr O O Zr O O Zr O O Zr O O Zr O O Zr O O Zr O O Zr O O Zr O O Zr O O Zr O O Zr O O Zr O O Zr O O Zr O O Zr O O Zr O O Zr O O Zr O O Zr O O Zr O O Zr O O Zr O O Zr O O Zr O O Zr O O Zr O O Rb Pt C C Rb Rb Pt C C Rb Rb Pt C C Rb Rb Pt C C Rb Rb Pt C C Rb Rb Pt C C Rb Rb Pt C C Rb Rb Pt C C Rb Rb Pt C C Rb Rb Pt C C Rb", "substrate_atoms": 99, "positions_from_the_learned_potential_A": [[-7.19, 2.11, 7.65], [-5.39, 0.98, 7.31], [-5.39, 3.43, 7.36], [-5.39, 4.76, 8.91], [-7.19, 0.75, 9.17], [-7.19, 3.39, 9.2], [-7.19, 2.55, 11.14], [-5.39, 1.6, 11.13], [-5.4, 4.19, 10.98], [-5.39, 0.0, 12.82], [-7.19, 1.04, 12.82], [-7.19, 3.64, 12.82], [-7.19, 2.6, 14.62], [-5.39, 1.56, 14.62], [-5.39, 4.16, 14.62], [-5.39, 0.0, 16.42], [-7.19, 1.04, 16.42], [-7.19, 3.64, 16.42], [-7.19, 2.6, 18.21], [-5.39, 1.56, 18.21], [-5.39, 4.16, 18.21], [-5.39, 0.0, 20.01], [-7.19, 1.04, 20.01], [-7.19, 3.64, 20.01], [-7.18, 2.53, 21.68], [-5.37, 1.58, 21.76], [-5.35, 4.17, 21.86], [-5.38, 4.84, 23.87], [-7.19, 0.8, 23.61], [-7.22, 3.45, 23.55], [-7.23, 2.2, 25.11], [-5.47, 1.08, 25.51], [-5.51, 3.55, 25.45], [-3.6, 2.11, 7.65], [-1.8, 0.98, 7.31], [-1.8, 3.43, 7.36], [-1.8, 4.76, 8.91], [-3.59, 0.75, 9.17], [-3.6, 3.39, 9.2], [-3.59, 2.55, 11.14], [-1.8, 1.6, 11.13], [-1.8, 4.19, 10.98], [-1.8, 0.0, 12.82], [-3.6, 1.04, 12.82], [-3.6, 3.64, 12.82], [-3.6, 2.6, 14.62], [-1.8, 1.56, 14.62], [-1.8, 4.16, 14.62], [-1.8, 0.0, 16.42], [-3.6, 1.04, 16.42], [-3.6, 3.64, 16.42], [-3.6, 2.6, 18.21], [-1.8, 1.56, 18.21], [-1.8, 4.16, 18.21], [-1.8, 0.0, 20.01], [-3.6, 1.04, 20.01], [-3.6, 3.64, 20.01], [-3.59, 2.57, 21.73], [-1.81, 1.58, 21.76], [-1.85, 4.18, 21.86], [-1.82, 4.84, 23.88], [-3.59, 0.77, 23.82], [-3.6, 3.39, 23.72], [-3.61, 2.19, 25.39], [-1.73, 1.08, 25.53], [-1.7, 3.55, 25.46], [-0.0, 2.11, 7.65], [-8.99, 0.98, 7.31], [-8.99, 3.43, 7.36], [-8.99, 4.76, 8.91], [-10.79, 0.75, 9.17], [-0.0, 3.39, 9.2], [-10.78, 2.55, 11.14], [-8.99, 1.6, 11.13], [-8.99, 4.19, 10.98], [-8.99, 0.0, 12.82], [0.0, 1.04, 12.82], [0.0, 3.64, 12.82], [0.0, 2.6, 14.62], [-8.99, 1.56, 14.62], [-8.99, 4.16, 14.62], [-8.99, 0.0, 16.42], [0.0, 1.04, 16.42], [0.0, 3.64, 16.42], [0.0, 2.6, 18.21], [-8.99, 1.56, 18.21], [-8.99, 4.16, 18.21], [-8.99, 0.0, 20.01], [0.0, 1.04, 20.01], [0.0, 3.64, 20.01], [-10.79, 2.53, 21.68], [-8.99, 1.57, 21.74], [-9.0, 4.17, 21.81], [-8.99, 4.84, 23.81], [-10.79, 0.8, 23.63], [-10.77, 3.44, 23.57], [-10.75, 2.19, 25.13], [-8.98, 1.05, 25.48], [-8.98, 3.54, 25.42], [-1.08, 1.65, 48.69], [-3.78, 3.49, 47.3], [-3.77, 0.26, 47.29], [-3.78, 1.53, 47.27], [-1.07, 4.7, 45.71], [-9.14, 1.82, 44.24], [-1.01, 3.21, 42.71], [-0.94, 5.18, 42.71], [-1.08, 1.24, 42.71], [-3.69, 4.67, 41.17], [-1.02, 1.77, 39.63], [-3.7, 3.21, 38.09], [-3.63, 5.18, 38.09], [-3.77, 1.24, 38.09], [-0.99, 4.67, 36.55], [-9.11, 1.77, 35.01], [-1.01, 3.21, 33.47], [-0.94, 5.18, 33.47], [-1.08, 1.24, 33.47], [-3.67, 4.54, 31.75], [-1.04, 1.74, 30.42], [-3.68, 2.52, 28.42], [-3.69, 4.48, 28.53], [-3.68, 0.55, 28.52], [-0.82, 4.79, 27.66], [-6.47, 1.65, 48.69], [-9.17, 3.49, 47.3], [-9.17, 0.26, 47.29], [-9.17, 1.53, 47.27], [-6.46, 4.7, 45.71], [-3.75, 1.82, 44.24], [-6.4, 3.21, 42.71], [-6.33, 5.18, 42.71], [-6.47, 1.24, 42.71], [-9.08, 4.67, 41.17], [-6.41, 1.77, 39.63], [-9.1, 3.21, 38.09], [-9.03, 5.18, 38.09], [-9.17, 1.24, 38.09], [-6.38, 4.67, 36.55], [-3.71, 1.77, 35.01], [-6.4, 3.21, 33.47], [-6.33, 5.18, 33.47], [-6.47, 1.24, 33.47], [-9.05, 4.67, 32.12], [-6.3, 1.72, 30.41], [-9.07, 2.92, 29.2], [-9.07, 4.89, 29.23], [-9.07, 0.95, 29.21], [-6.58, 4.81, 27.59]], "relaxed_positions_A": [[-7.19, 2.11, 7.65], [-5.39, 0.98, 7.31], [-5.39, 3.43, 7.36], [-5.39, 4.76, 8.91], [-7.19, 0.75, 9.17], [-7.19, 3.39, 9.2], [-7.19, 2.55, 11.14], [-5.39, 1.6, 11.13], [-5.4, 4.19, 10.98], [-5.39, 0.0, 12.82], [-7.19, 1.04, 12.82], [-7.19, 3.64, 12.82], [-7.19, 2.6, 14.62], [-5.39, 1.56, 14.62], [-5.39, 4.16, 14.62], [-5.39, 0.0, 16.42], [-7.19, 1.04, 16.42], [-7.19, 3.64, 16.42], [-7.19, 2.6, 18.21], [-5.39, 1.56, 18.21], [-5.39, 4.16, 18.21], [-5.39, 0.0, 20.01], [-7.19, 1.04, 20.01], [-7.19, 3.64, 20.01], [-7.19, 2.53, 21.7], [-5.38, 1.59, 21.73], [-5.34, 4.19, 21.86], [-5.37, 4.85, 23.88], [-7.19, 0.84, 23.58], [-7.21, 3.48, 23.56], [-7.23, 2.2, 25.11], [-5.47, 1.07, 25.5], [-5.49, 3.54, 25.44], [-3.6, 2.11, 7.65], [-1.8, 0.98, 7.31], [-1.8, 3.43, 7.36], [-1.8, 4.76, 8.91], [-3.59, 0.75, 9.17], [-3.6, 3.39, 9.2], [-3.59, 2.55, 11.14], [-1.8, 1.6, 11.13], [-1.8, 4.19, 10.98], [-1.8, 0.0, 12.82], [-3.6, 1.04, 12.82], [-3.6, 3.64, 12.82], [-3.6, 2.6, 14.62], [-1.8, 1.56, 14.62], [-1.8, 4.16, 14.62], [-1.8, 0.0, 16.42], [-3.6, 1.04, 16.42], [-3.6, 3.64, 16.42], [-3.6, 2.6, 18.21], [-1.8, 1.56, 18.21], [-1.8, 4.16, 18.21], [-1.8, 0.0, 20.01], [-3.6, 1.04, 20.01], [-3.6, 3.64, 20.01], [-3.59, 2.58, 21.75], [-1.81, 1.59, 21.73], [-1.84, 4.19, 21.86], [-1.82, 4.85, 23.89], [-3.59, 0.81, 23.79], [-3.6, 3.43, 23.73], [-3.61, 2.19, 25.39], [-1.73, 1.07, 25.52], [-1.7, 3.54, 25.45], [-0.0, 2.11, 7.65], [-8.99, 0.98, 7.31], [-8.99, 3.43, 7.36], [-8.99, 4.76, 8.91], [-10.79, 0.75, 9.17], [-0.0, 3.39, 9.2], [-10.78, 2.55, 11.14], [-8.99, 1.6, 11.13], [-8.99, 4.19, 10.98], [-8.99, 0.0, 12.82], [0.0, 1.04, 12.82], [0.0, 3.64, 12.82], [0.0, 2.6, 14.62], [-8.99, 1.56, 14.62], [-8.99, 4.16, 14.62], [-8.99, 0.0, 16.42], [0.0, 1.04, 16.42], [0.0, 3.64, 16.42], [0.0, 2.6, 18.21], [-8.99, 1.56, 18.21], [-8.99, 4.16, 18.21], [-8.99, 0.0, 20.01], [0.0, 1.04, 20.01], [0.0, 3.64, 20.01], [-10.79, 2.54, 21.7], [-8.99, 1.58, 21.71], [-9.0, 4.17, 21.81], [-8.99, 4.85, 23.82], [-10.79, 0.84, 23.6], [-10.77, 3.48, 23.58], [-10.75, 2.2, 25.13], [-8.98, 1.04, 25.44], [-8.98, 3.54, 25.4], [-1.09, 1.62, 48.7], [-3.79, 3.46, 47.31], [-3.79, 0.23, 47.3], [-3.79, 1.5, 47.28], [-1.09, 4.67, 45.72], [-9.16, 1.79, 44.25], [-1.02, 3.18, 42.72], [-0.95, 5.15, 42.72], [-1.09, 1.21, 42.72], [-3.7, 4.64, 41.18], [-1.03, 1.74, 39.64], [-3.72, 3.18, 38.1], [-3.65, 5.15, 38.1], [-3.79, 1.21, 38.1], [-1.01, 4.64, 36.56], [-9.12, 1.74, 35.02], [-1.02, 3.18, 33.48], [-0.95, 5.15, 33.48], [-1.09, 1.21, 33.48], [-3.68, 4.55, 31.81], [-1.0, 1.73, 30.43], [-3.68, 2.53, 28.41], [-3.69, 4.5, 28.51], [-3.69, 0.57, 28.5], [-0.84, 4.79, 27.67], [-6.49, 1.62, 48.7], [-9.19, 3.46, 47.31], [-9.18, 0.23, 47.3], [-9.19, 1.5, 47.28], [-6.48, 4.67, 45.72], [-3.77, 1.79, 44.25], [-6.42, 3.18, 42.72], [-6.35, 5.15, 42.72], [-6.49, 1.21, 42.72], [-9.1, 4.64, 41.18], [-6.43, 1.74, 39.64], [-9.12, 3.18, 38.1], [-9.04, 5.15, 38.1], [-9.18, 1.21, 38.1], [-6.4, 4.64, 36.56], [-3.73, 1.74, 35.02], [-6.42, 3.18, 33.48], [-6.35, 5.15, 33.48], [-6.49, 1.21, 33.48], [-9.07, 4.65, 32.07], [-6.35, 1.71, 30.42], [-9.07, 2.92, 29.11], [-9.07, 4.89, 29.15], [-9.07, 0.95, 29.13], [-6.55, 4.8, 27.61]], "largest_force_eV_per_A": 0.023}, "run_times": ["structure search with the learned potential PET-MAD and D3 (149 atoms): 399 s on 16 vCPUs (AMD EPYC).", "r²SCAN+rVV10 potentials and edges of a bulk crystal in our DFT code, 2 runs (5 to 6 atoms): 4 s each on 16 vCPUs (AMD EPYC).", "HSE06 band edges of a bulk crystal in our DFT code, 2 runs (5 to 6 atoms): 6 s each on 16 vCPUs (AMD EPYC).", "r²SCAN+rVV10 relaxation of a slab in our DFT code, 3 runs (50 to 149 atoms): 79 to 505 s each on 16 vCPUs (AMD EPYC).", "r²SCAN+rVV10 single point of a slab in our DFT code, 3 runs (50 to 149 atoms): 26 to 126 s each on 16 vCPUs (AMD EPYC)."]}